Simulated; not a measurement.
{"material": "P-31m BaSb₂O₆(10-12) on Fddd Sc₂S₃(001)", "family": "junctions of semiconductors and insulators", "design": {"substrate": "Sc2S3", "film": "BaSb2O6", "fit": 1}, "method": "One abrupt interface between two stoichiometric slabs in vacuum, at 0 K, with the film strained to the substrate. Indices are on the axes of each space group's standard setting. Each crystal was relaxed beforehand in r²SCAN+rVV10 in VASP. The learned potential PET-MAD ranked its faces and endings, and with D3 chose the arrangement, and but for magnetic metals and some other magnets set the film's thinning and inner displacements and each slab's far face, which DFT holds as they are. r²SCAN+rVV10 in our DFT code (PAW, 480 eV, dipole correction) relaxed up to 6 Å on each side of the interface, and the same atoms of each slab alone, for up to three pairs of endings. The values are those of the pair with the highest work of separation less the cost of its two cuts, which is the potential's less what the bare slabs gain in DFT. Band edges are those of the unstrained bulk crystals in HSE06, plus any spin–orbit shift from r²SCAN in VASP, lined up by the atoms' potentials in each slab's middle, and followed to the interface along any field there.", "check_against_measurements": {"summary": "The valence offsets were compared with published measurements on 103 pairs, whatever face was measured, and the conduction offsets on 40, many of them derived from measured gaps. They were 0.91 and 0.93 eV off (root mean square). Half of the valence offsets were within 0.38 eV, but 19 missed by over 1 eV, and the worst by 3.9 eV. Sorted afterwards, those with a face that is said to be made neutral by a partly filled plane, or with a warning of a field, did no better than predicting no change, and those with a gap of over 6 eV were about 1.2 eV off. The work and the dipole are unchecked. About a fifth of the library was added after this comparison: most of its magnets, ordered alloys and semimetals, every crystal of over 24 atoms, and those with Pr, Nd or a noble gas.", "properties": {"valence offset": {"bar": "missed, with a mean error in a change of 0.92 eV, against a bar of 0.35 and 1.76 for predicting no change", "least_change_taken_as_resolved": "0.95 eV"}, "conduction offset": {"bar": "missed, with a mean error in a change of 0.70 eV, against a bar of 0.35 and 1.42 for predicting no change", "least_change_taken_as_resolved": "0.95 eV"}}}, "known_limit": "Our DFT code often warns that a k-mesh, which is shifted off Γ, lacks the crystal's symmetry. For 107 bulk crystals with that warning, the HSE06 gaps were within 0.1 eV of VASP's. Its effect on the slabs is untested.", "warnings": ["Nothing tests how far the two crystals would react in time, or whether this interface could be grown. Other faces, endings or oxygen contents can give very different values."], "caution": "Some of these results are doubtful; see the notes after them.", "substrate": {"formula": "Sc2S3", "space_group": "Fddd", "lattice_lengths_A": [7.385, 10.382, 22.053], "face": "(001)", "cells_in_the_ending": 1, "outer_planes_before_relaxing": "ScS₂, Sc₂S₂ at 1.8 Å", "on_the_relaxed_bare_face": "each element's outermost atom lies at a depth of 0.0 Å for S and 0.3 Å for Sc", "hse06_gap_eV": 1.93, "r2scan_rvv10_gap_without_spin_orbit_coupling_eV": 1.31, "spin_orbit_coupling_included": false, "bare_ionisation_energy_eV": 6.01, "bare_electron_affinity_eV": 4.08}, "film": {"formula": "BaSb2O6", "space_group": "P-31m", "lattice_lengths_A": [5.313, 5.313, 5.758], "face": "(10-12)", "cells_in_the_ending": 1, "outer_planes_before_relaxing": "SbO, O at 0.4 Å, BaO₂ at 1.0 Å, SbO at 1.6 Å", "on_the_relaxed_bare_face": "each element's outermost atom lies at a depth of 0.0 Å for O, 0.8 Å for Sb and 1.3 Å for Ba", "note": "The lattice lengths are the unstrained crystal's, and the bare levels the strained film's.", "hse06_gap_eV": 4.87, "r2scan_rvv10_gap_without_spin_orbit_coupling_eV": 3.77, "spin_orbit_coupling_included": true, "bare_ionisation_energy_eV": 8.58, "bare_electron_affinity_eV": 3.72}, "fit": "2 cells of BaSb₂O₆(10-12) on 3 of Sc₂S₃(001), with [1-210] along [010], in 115.0 Å² and 264 atoms; the film is strained by +2.0% and −2.3% in the plane and +0.5% along its normal", "values": {"valence_offset_eV": -2.36, "conduction_offset_eV": 0.58, "work_of_separation_J_per_m2": 1.02, "shortest_distance_across_A": 1.89, "interface_dipole_eV": 0.22, "alignment": "straddling (type I), with the lower conduction edge in Sc₂S₃ and the higher valence edge in Sc₂S₃"}, "standard_errors": {}, "definitions": {"valence_offset_eV": "The film's valence edge less the substrate's.", "conduction_offset_eV": "The film's conduction edge less the substrate's.", "work_of_separation_J_per_m2": "The energy to part the interface into two relaxed slabs, with the film still strained.", "shortest_distance_across_A": "The shortest distance between an atom of the substrate and one of the film.", "interface_dipole_eV": "How far joining raises the film's levels against the substrate's, from where a common vacuum level puts them."}, "search": ["the learned potential PET-MAD, with D3's dispersion, relaxed 32 placings, and has a work of separation of 1.11 J/m² for this one", "Sc₂S₃ ends, before relaxing and in one cell of its face, in ScS₂, Sc₂S₂ at 1.8 Å", "BaSb₂O₆ ends, before relaxing and in one cell of its face, in SbO, O at 0.4 Å, BaO₂ at 1.0 Å, SbO at 1.6 Å"], "other_endings": [], "bonding": "shortest distance across 1.89 Å (O–Sc, the film's atom first); contacts within 1.17 times their covalent radii and 0.7 Å of both atoms' shortest: O–Sc 5.2 per nm² at 1.89–2.38 Å, Sb–S 3.5 per nm² at 2.41–2.73 Å, Ba–S 3.5 per nm² at 3.25–3.30 Å", "structure": {"cell_A": [[8.46, 6.018, 0.0], [-10.651, 6.018, 0.0], [0.0, 0.0, 56.0]], "symbols": "Sc S S Sc S S Sc S S Sc Sc S S Sc S S Sc S S Sc Sc S S Sc S S Sc S S Sc Sc S S Sc S S Sc S S Sc Sc S S Sc S S Sc S S Sc Sc S S Sc S S Sc S S Sc Sc S S Sc S S Sc S S Sc Sc S S Sc S S Sc S S Sc Sc S S Sc S S Sc S S Sc Sc S S Sc S S Sc S S Sc Sc S S Sc S S Sc S S Sc Sc S S Sc S S Sc S S Sc O Sb O O Ba O O Sb O O Sb O O Ba O O Sb O O Sb O O Ba O O Sb O O Sb O O Ba O O Sb O O Sb O O Ba O O Sb O O Sb O O Ba O O Sb O O Sb O O Ba O O Sb O O Sb O O Ba O O Sb O O Sb O O Ba O O Sb O O Sb O O Ba O O Sb O O Sb O O Ba O O Sb O O Sb O O Ba O O Sb O O Sb O O Ba O O Sb O O Sb O O Ba O O Sb O O Sb O O Ba O O Sb O O Sb O O Ba O O Sb O", "substrate_atoms": 120, "positions_from_the_learned_potential_A": [[-0.05, 9.03, 7.79], [-6.54, 4.43, 7.52], [-2.02, 7.61, 7.53], [-5.33, 3.01, 9.26], [1.0, 7.52, 9.39], [-1.11, 10.53, 9.39], [-7.47, 6.02, 9.3], [-2.15, 7.59, 11.13], [-6.41, 4.45, 11.13], [-0.05, 9.03, 11.24], [3.13, 9.03, 13.01], [-1.12, 10.47, 13.06], [1.02, 7.59, 13.06], [2.09, 6.02, 14.8], [-6.36, 4.47, 14.85], [-2.2, 7.57, 14.85], [-0.05, 9.03, 14.9], [1.08, 7.5, 16.64], [-1.18, 10.55, 16.64], [3.13, 9.03, 16.7], [2.09, 6.02, 18.52], [-2.23, 7.54, 18.58], [-6.33, 4.49, 18.58], [-1.1, 6.02, 20.31], [-1.15, 10.58, 20.36], [1.05, 7.48, 20.36], [-3.24, 9.03, 20.42], [-6.4, 4.58, 22.15], [-2.17, 7.46, 22.15], [2.09, 6.02, 22.21], [-1.11, 5.99, 24.11], [0.99, 7.46, 24.15], [-1.08, 10.58, 24.12], [-0.07, 8.85, 25.96], [-2.23, 7.51, 25.94], [-6.49, 4.51, 25.97], [0.09, 0.18, 25.72], [-1.08, 10.88, 27.71], [0.65, 7.2, 27.69], [-7.31, 6.12, 27.89], [4.23, 3.01, 7.79], [6.2, 4.43, 7.52], [-8.39, 7.61, 7.53], [-3.24, 9.03, 9.26], [-5.37, 7.52, 9.39], [3.17, 4.52, 9.39], [5.27, 6.02, 9.3], [2.13, 1.57, 11.13], [-4.32, 10.47, 11.13], [4.23, 3.01, 11.24], [-3.24, 9.03, 13.01], [3.16, 4.45, 13.06], [-5.35, 7.59, 13.06], [-4.28, 6.02, 14.8], [-4.27, 10.48, 14.85], [2.08, 1.55, 14.85], [-6.42, 9.03, 14.9], [-5.29, 7.5, 16.64], [3.1, 4.54, 16.64], [-3.24, 9.03, 16.7], [-4.28, 6.02, 18.52], [2.05, 1.53, 18.58], [-4.24, 10.51, 18.58], [-7.47, 6.02, 20.31], [3.13, 4.56, 20.36], [-5.32, 7.48, 20.36], [1.04, 3.01, 20.42], [6.34, 4.58, 22.15], [-8.54, 7.46, 22.15], [-4.28, 6.02, 22.21], [-7.43, 5.96, 24.09], [-5.31, 7.38, 24.11], [3.18, 4.62, 24.04], [-6.39, 9.04, 25.63], [-8.39, 7.54, 25.82], [-4.22, 10.54, 25.67], [1.95, 5.93, 25.95], [3.32, 4.44, 27.65], [-5.15, 7.93, 27.61], [5.5, 5.76, 27.52], [-2.14, 3.01, 7.79], [-0.17, 4.43, 7.52], [4.35, 7.61, 7.53], [1.04, 3.01, 9.26], [-1.09, 1.5, 9.39], [-3.2, 4.52, 9.39], [-1.1, 6.02, 9.3], [4.22, 7.59, 11.13], [-0.04, 4.45, 11.13], [-2.14, 3.01, 11.24], [1.04, 3.01, 13.01], [-3.21, 4.45, 13.06], [-1.07, 1.57, 13.06], [-0.0, 0.0, 14.8], [0.01, 4.47, 14.85], [4.17, 7.57, 14.85], [-2.14, 3.01, 14.9], [-1.01, 1.48, 16.64], [-3.27, 4.54, 16.64], [1.04, 3.01, 16.7], [0.0, 0.0, 18.52], [4.14, 7.54, 18.58], [0.04, 4.49, 18.58], [5.27, 6.02, 20.31], [-3.24, 4.56, 20.36], [-1.04, 1.46, 20.36], [3.13, 9.03, 20.42], [-0.03, 4.58, 22.15], [4.2, 7.46, 22.15], [0.0, 0.0, 22.21], [5.26, 6.09, 24.03], [-1.1, 1.51, 23.97], [-3.22, 4.55, 24.09], [-2.09, 3.07, 25.85], [4.28, 7.39, 26.02], [0.0, 4.39, 25.65], [-4.23, 5.86, 25.97], [-3.0, 4.53, 27.63], [-1.06, 1.47, 27.57], [-1.92, 6.84, 28.56], [4.11, 7.45, 48.22], [0.5, 2.68, 47.67], [0.38, 1.02, 48.48], [1.21, 7.65, 47.43], [-8.17, 5.71, 47.18], [2.19, 2.52, 46.88], [-5.74, 3.94, 46.86], [2.95, 7.97, 46.6], [-0.69, 3.03, 46.16], [-0.6, 9.51, 45.91], [-4.17, 4.58, 45.81], [-3.98, 2.6, 45.51], [-7.48, 6.36, 44.86], [2.38, 4.12, 44.8], [1.81, 7.91, 44.93], [-1.66, 11.65, 44.34], [-1.45, 9.66, 44.08], [-5.08, 4.78, 44.01], [1.45, 2.13, 43.36], [-8.6, 6.25, 43.21], [0.07, 10.29, 42.98], [-1.26, 2.1, 42.43], [2.31, 8.83, 42.42], [-6.81, 6.52, 42.41], [0.31, 4.35, 41.85], [0.53, 2.37, 41.61], [-9.51, 6.49, 41.46], [1.24, 6.89, 40.92], [1.86, 4.98, 40.77], [2.07, 3.01, 40.53], [-5.68, 3.84, 39.97], [-6.34, 7.56, 39.97], [-0.58, 2.24, 39.95], [0.12, 9.1, 39.4], [0.34, 7.12, 39.16], [-3.28, 2.21, 39.01], [-7.41, 5.62, 38.47], [1.66, 9.73, 38.32], [1.88, 7.75, 38.08], [-1.64, 11.59, 37.52], [-0.11, 3.28, 37.51], [-5.0, 3.98, 37.5], [2.12, 1.81, 36.95], [-8.31, 5.85, 36.7], [0.76, 9.97, 36.56], [-1.18, 1.34, 36.02], [-6.99, 8.46, 35.87], [-6.77, 6.48, 35.62], [0.35, 4.31, 35.07], [-4.54, 5.02, 35.06], [-9.43, 5.72, 35.05], [1.91, 6.54, 34.53], [-2.1, 1.56, 34.26], [2.76, 2.68, 34.09], [2.73, 9.07, 33.6], [3.43, 7.21, 33.45], [-0.53, 2.19, 33.23], [0.05, 9.01, 32.57], [-9.01, 6.78, 32.52], [1.02, 4.44, 32.6], [-6.75, 5.27, 31.94], [1.86, 9.3, 31.79], [2.48, 7.38, 31.69], [-1.75, 10.7, 31.02], [-5.16, 5.74, 30.81], [-4.89, 3.77, 30.9], [-8.03, 7.49, 29.23], [-2.68, 2.51, 30.26], [0.76, 9.18, 30.13], [-0.26, 1.23, 30.55], [-2.46, 11.73, 29.5], [-6.01, 5.51, 29.12], [-0.12, 4.44, 48.22], [4.73, 5.69, 47.67], [4.61, 4.03, 48.48], [-3.02, 4.64, 47.43], [-3.94, 8.72, 47.18], [6.42, 5.53, 46.88], [-1.51, 6.95, 46.86], [-1.28, 4.96, 46.6], [3.54, 6.04, 46.16], [-4.83, 6.51, 45.91], [0.06, 7.59, 45.81], [0.25, 5.61, 45.51], [-3.25, 9.36, 44.86], [-1.85, 1.11, 44.8], [-2.42, 4.9, 44.93], [-5.89, 8.64, 44.34], [-5.68, 6.66, 44.08], [-0.85, 7.78, 44.01], [5.68, 5.14, 43.36], [-4.37, 9.26, 43.21], [-4.16, 7.29, 42.98], [2.97, 5.11, 42.43], [-1.92, 5.82, 42.42], [-2.58, 9.53, 42.41], [4.54, 7.36, 41.85], [4.76, 5.38, 41.61], [-5.28, 9.5, 41.46], [-2.99, 3.88, 40.92], [-2.37, 1.97, 40.77], [6.3, 6.02, 40.53], [-1.45, 6.85, 39.97], [-2.11, 10.57, 39.97], [3.65, 5.25, 39.95], [-4.11, 6.09, 39.4], [-3.89, 4.11, 39.16], [0.95, 5.22, 39.01], [-3.18, 8.62, 38.47], [-2.57, 6.72, 38.32], [-2.35, 4.75, 38.08], [-5.88, 8.59, 37.52], [4.12, 6.29, 37.51], [-0.77, 6.99, 37.5], [6.35, 4.82, 36.95], [-4.08, 8.86, 36.7], [-3.47, 6.96, 36.56], [3.05, 4.35, 36.02], [-2.76, 11.47, 35.87], [-2.54, 9.49, 35.62], [4.58, 7.32, 35.07], [-0.31, 8.03, 35.06], [-5.2, 8.73, 35.05], [-2.31, 3.53, 34.52], [2.15, 4.58, 34.26], [6.96, 5.67, 34.1], [-1.39, 6.05, 33.58], [-0.76, 4.15, 33.45], [3.69, 5.25, 33.22], [-4.12, 5.96, 32.54], [-4.81, 9.76, 32.57], [5.23, 7.49, 32.6], [-2.49, 8.21, 32.06], [-2.31, 6.26, 31.85], [-1.67, 4.36, 31.69], [-5.57, 7.68, 30.89], [-1.03, 8.86, 30.86], [-0.8, 6.78, 30.61], [6.34, 5.2, 29.31], [1.59, 5.46, 30.29], [-3.29, 6.08, 30.1], [3.77, 4.0, 30.7], [-6.55, 8.65, 29.47], [-2.06, 8.63, 29.23]], "relaxed_positions_A": [[-0.05, 9.03, 7.79], [-6.54, 4.43, 7.52], [-2.02, 7.61, 7.53], [-5.33, 3.01, 9.26], [1.0, 7.52, 9.39], [-1.11, 10.53, 9.39], [-7.47, 6.02, 9.3], [-2.15, 7.59, 11.13], [-6.41, 4.45, 11.13], [-0.05, 9.03, 11.24], [3.13, 9.03, 13.01], [-1.12, 10.47, 13.06], [1.02, 7.59, 13.06], [2.09, 6.02, 14.8], [-6.36, 4.47, 14.85], [-2.2, 7.57, 14.85], [-0.05, 9.03, 14.9], [1.08, 7.5, 16.64], [-1.18, 10.55, 16.64], [3.13, 9.03, 16.7], [2.09, 6.02, 18.52], [-2.23, 7.54, 18.58], [-6.33, 4.49, 18.58], [-1.1, 6.02, 20.31], [-1.15, 10.58, 20.36], [1.05, 7.48, 20.36], [-3.24, 9.03, 20.42], [-6.4, 4.58, 22.15], [-2.17, 7.46, 22.15], [2.09, 6.02, 22.21], [-1.1, 5.98, 24.09], [0.99, 7.46, 24.16], [-1.08, 10.58, 24.14], [-0.05, 8.85, 25.96], [-2.21, 7.5, 25.95], [-6.5, 4.53, 25.99], [0.1, 0.19, 25.73], [-1.08, 10.86, 27.73], [0.68, 7.25, 27.73], [-7.33, 6.12, 27.92], [4.23, 3.01, 7.79], [6.2, 4.43, 7.52], [-8.39, 7.61, 7.53], [-3.24, 9.03, 9.26], [-5.37, 7.52, 9.39], [3.17, 4.52, 9.39], [5.27, 6.02, 9.3], [2.13, 1.57, 11.13], [-4.32, 10.47, 11.13], [4.23, 3.01, 11.24], [-3.24, 9.03, 13.01], [3.16, 4.45, 13.06], [-5.35, 7.59, 13.06], [-4.28, 6.02, 14.8], [-4.27, 10.48, 14.85], [2.08, 1.55, 14.85], [-6.42, 9.03, 14.9], [-5.29, 7.5, 16.64], [3.1, 4.54, 16.64], [-3.24, 9.03, 16.7], [-4.28, 6.02, 18.52], [2.05, 1.53, 18.58], [-4.24, 10.51, 18.58], [-7.47, 6.02, 20.31], [3.13, 4.56, 20.36], [-5.32, 7.48, 20.36], [1.04, 3.01, 20.42], [6.34, 4.58, 22.15], [-8.54, 7.46, 22.15], [-4.28, 6.02, 22.21], [-7.44, 5.96, 24.06], [-5.31, 7.38, 24.14], [3.17, 4.63, 24.06], [-6.39, 9.05, 25.63], [-8.39, 7.54, 25.83], [-4.21, 10.54, 25.67], [1.94, 5.95, 25.98], [3.31, 4.44, 27.65], [-5.14, 7.93, 27.63], [5.5, 5.73, 27.53], [-2.14, 3.01, 7.79], [-0.17, 4.43, 7.52], [4.35, 7.61, 7.53], [1.04, 3.01, 9.26], [-1.09, 1.5, 9.39], [-3.2, 4.52, 9.39], [-1.1, 6.02, 9.3], [4.22, 7.59, 11.13], [-0.04, 4.45, 11.13], [-2.14, 3.01, 11.24], [1.04, 3.01, 13.01], [-3.21, 4.45, 13.06], [-1.07, 1.57, 13.06], [0.0, 0.0, 14.8], [0.01, 4.47, 14.85], [4.17, 7.57, 14.85], [-2.14, 3.01, 14.9], [-1.01, 1.48, 16.64], [-3.27, 4.54, 16.64], [1.04, 3.01, 16.7], [0.0, 0.0, 18.52], [4.14, 7.54, 18.58], [0.04, 4.49, 18.58], [5.27, 6.02, 20.31], [-3.24, 4.56, 20.36], [-1.04, 1.46, 20.36], [3.13, 9.03, 20.42], [-0.03, 4.58, 22.15], [4.2, 7.46, 22.15], [0.0, 0.0, 22.21], [5.27, 6.09, 24.01], [-1.1, 1.51, 23.99], [-3.22, 4.54, 24.1], [-2.09, 3.08, 25.87], [4.29, 7.39, 26.03], [-0.01, 4.43, 25.68], [-4.23, 5.84, 25.97], [-3.03, 4.53, 27.67], [-1.06, 1.47, 27.59], [-1.93, 6.85, 28.54], [4.09, 7.44, 48.21], [0.48, 2.68, 47.66], [0.36, 1.01, 48.46], [1.19, 7.65, 47.41], [-8.19, 5.71, 47.16], [2.17, 2.52, 46.87], [-5.76, 3.94, 46.85], [2.93, 7.97, 46.59], [-0.71, 3.02, 46.14], [-0.62, 9.51, 45.89], [-4.19, 4.58, 45.8], [-4.0, 2.6, 45.49], [-7.5, 6.35, 44.85], [2.36, 4.11, 44.79], [1.79, 7.91, 44.92], [-1.68, 11.64, 44.32], [-1.47, 9.66, 44.07], [-5.1, 4.77, 43.99], [1.43, 2.12, 43.34], [-8.62, 6.24, 43.2], [0.05, 10.29, 42.96], [-1.28, 2.09, 42.41], [2.29, 8.82, 42.4], [-6.83, 6.52, 42.39], [0.29, 4.34, 41.84], [0.51, 2.37, 41.59], [-9.53, 6.48, 41.45], [1.22, 6.88, 40.91], [1.84, 4.98, 40.76], [2.05, 3.0, 40.51], [-5.7, 3.83, 39.96], [-6.36, 7.55, 39.95], [-0.6, 2.24, 39.94], [0.1, 9.09, 39.39], [0.32, 7.12, 39.14], [-3.3, 2.2, 38.99], [-7.43, 5.61, 38.45], [1.64, 9.72, 38.3], [1.86, 7.75, 38.06], [-1.66, 11.59, 37.51], [-0.13, 3.27, 37.5], [-5.02, 3.98, 37.49], [2.1, 1.8, 36.94], [-8.33, 5.85, 36.69], [0.74, 9.96, 36.54], [-1.2, 1.33, 36.0], [-7.01, 8.45, 35.85], [-6.79, 6.48, 35.61], [0.33, 4.3, 35.05], [-4.56, 5.01, 35.05], [-9.45, 5.72, 35.03], [1.9, 6.53, 34.52], [-2.12, 1.55, 34.25], [2.74, 2.67, 34.08], [2.73, 9.05, 33.6], [3.42, 7.2, 33.43], [-0.56, 2.18, 33.23], [0.05, 9.01, 32.58], [-9.02, 6.76, 32.51], [1.0, 4.42, 32.6], [-6.74, 5.26, 31.98], [1.85, 9.3, 31.79], [2.48, 7.37, 31.68], [-1.75, 10.69, 31.02], [-5.17, 5.75, 30.83], [-4.9, 3.77, 30.91], [-8.06, 7.5, 29.25], [-2.7, 2.5, 30.25], [0.76, 9.19, 30.15], [-0.26, 1.21, 30.57], [-2.47, 11.72, 29.5], [-6.03, 5.53, 29.15], [-0.14, 4.43, 48.21], [4.71, 5.68, 47.66], [4.59, 4.02, 48.46], [-3.04, 4.64, 47.41], [-3.96, 8.72, 47.16], [6.4, 5.53, 46.87], [-1.53, 6.95, 46.85], [-1.3, 4.96, 46.59], [3.52, 6.03, 46.14], [-4.85, 6.5, 45.89], [0.04, 7.58, 45.8], [0.23, 5.6, 45.49], [-3.27, 9.36, 44.85], [-1.87, 1.1, 44.79], [-2.44, 4.9, 44.92], [-5.91, 8.63, 44.32], [-5.7, 6.65, 44.07], [-0.87, 7.78, 43.99], [5.66, 5.13, 43.34], [-4.39, 9.25, 43.2], [-4.18, 7.28, 42.96], [2.95, 5.1, 42.41], [-1.94, 5.81, 42.4], [-2.6, 9.53, 42.39], [4.52, 7.35, 41.84], [4.74, 5.38, 41.59], [-5.3, 9.49, 41.45], [-3.01, 3.87, 40.91], [-2.39, 1.97, 40.76], [6.28, 6.01, 40.51], [-1.47, 6.84, 39.96], [-2.13, 10.56, 39.95], [3.63, 5.25, 39.94], [-4.13, 6.08, 39.39], [-3.91, 4.11, 39.14], [0.93, 5.21, 38.99], [-3.2, 8.62, 38.45], [-2.59, 6.72, 38.3], [-2.37, 4.74, 38.06], [-5.9, 8.58, 37.51], [4.1, 6.28, 37.5], [-0.79, 6.99, 37.49], [6.33, 4.81, 36.94], [-4.1, 8.85, 36.69], [-3.49, 6.95, 36.54], [3.03, 4.34, 36.0], [-2.78, 11.46, 35.85], [-2.56, 9.49, 35.61], [4.56, 7.31, 35.05], [-0.33, 8.02, 35.05], [-5.22, 8.73, 35.03], [-2.33, 3.52, 34.5], [2.13, 4.57, 34.25], [6.95, 5.67, 34.09], [-1.39, 6.03, 33.58], [-0.78, 4.14, 33.44], [3.67, 5.23, 33.21], [-4.11, 5.96, 32.55], [-4.8, 9.76, 32.54], [5.21, 7.46, 32.59], [-2.48, 8.21, 32.08], [-2.31, 6.26, 31.85], [-1.67, 4.36, 31.68], [-5.6, 7.68, 30.92], [-1.02, 8.85, 30.88], [-0.8, 6.78, 30.64], [6.35, 5.18, 29.31], [1.56, 5.43, 30.26], [-3.3, 6.09, 30.11], [3.8, 4.01, 30.68], [-6.56, 8.63, 29.49], [-2.07, 8.63, 29.25]], "largest_force_eV_per_A": 0.054}, "notes_on_the_results": {"warnings": ["The joined cell has rearranged, moving an atom of Sc in Sc₂S₃ by 1.4 Å, and another search could end elsewhere.", "The crystals have begun to react or mix, and the values include that. These atoms have lost at least half of their shortest bonds to their own crystal, and are bonded to the other: 2 O of BaSb₂O₆ (from Sb to Sc)."]}, "run_times": ["structure search with the learned potential PET-MAD and D3 (264 atoms): 988 s on 16 vCPUs (AMD EPYC).", "r²SCAN+rVV10 potentials and edges of a bulk crystal in our DFT code, 2 runs (9 to 20 atoms): 5 to 6 s each on 16 vCPUs (AMD EPYC).", "HSE06 band edges of a bulk crystal in our DFT code (20 atoms): 10 s on 60 vCPUs (AMD EPYC).", "HSE06 band edges of a bulk crystal in our DFT code (9 atoms): 8 s on 16 vCPUs (AMD EPYC).", "r²SCAN+rVV10 relaxation of a slab in our DFT code, 3 runs (120 to 264 atoms): 101 to 1,259 s each on 16 vCPUs (Intel Xeon).", "r²SCAN+rVV10 single point of a slab in our DFT code, 3 runs (120 to 264 atoms): 88 to 363 s each on 16 vCPUs (Intel Xeon)."]}